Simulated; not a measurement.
{"formula": "Nb10Ge6P", "space_group": "P-31m", "property": "plasma frequency and Fermi velocity", "method": {"name": "r²SCAN", "program": "The DFT code and BoltzTraP2 26.3.1", "known_error": "In our tests on 28 metals, its plasma frequencies missed the measured ones by 13% in the median and were mostly too high, most of all in the magnets Fe and FeSn, at 1.7 and 2.6 times the measured."}, "notes": ["BoltzTraP2 interpolated the bands from 1688 irreducible k-points. The sums over the Fermi surface are at 300 K, without spin–orbit coupling. The plasma frequency is Drude's, unscreened. All electrons are taken to have one mean free path λ, which isn't calculated. Correlations that make electrons heavier are left out."], "values": {"plasma_frequency_eV": 2.62, "rms_fermi_velocity_1e5_m_per_s": 2.94, "resistivity_times_mean_free_path_1e-16_ohm_m2": 23.3, "lowest_plasma_frequency_eV": 2.61, "highest_plasma_frequency_eV": 2.64, "resistivity_times_mean_free_path_along_best_axis_1e-16_ohm_m2": 22.2, "resistivity_times_mean_free_path_along_worst_axis_1e-16_ohm_m2": 23.9}, "structure": {"cell": {"a": 7.782, "c": 5.347}, "sites": [["Nb", "2c", "1/3", "2/3", 0], ["Nb", "2d", "1/3", "2/3", 0.5], ["Nb", "6k", 0.256, 0, 0.2622], ["Ge", "6k", 0.3944, 0, 0.7494], ["P", "1a", 0, 0, 0]], "relaxed_in": "r²SCAN", "starting_structure": "a guess, made by putting other elements into another crystal's structure, and relaxing or resizing it with learned potentials"}, "ground_state": {"method": "r²SCAN", "program": "dft", "energy_above_hull_meV_per_atom": 0, "magnetic_order": "none"}, "notes_on_the_results": {"notes": ["The plasma frequency is 2.61 eV in the ab plane and 2.64 along c, with a root mean square of 2.62. On their own k-mesh, these sums have 0.50 states per eV and atom at the Fermi level.", "The resistivity times λ is 23.9 × 10⁻¹⁶ Ω m² in the ab plane and 22.2 along c, with a harmonic mean of 23.3."]}, "run_times": {"this_property": ["r²SCAN single point with band energies, 10 runs (17 atoms, 200 k-points): from 12 s (bands at 44 k-points) to 62 s (bands at 844 k-points) on 16 vCPUs (AMD EPYC), summing to 5.3 min.", "BoltzTraP2, band interpolation and Boltzmann transport, 5 runs (17 atoms): from 2 s (7 bands, 44 irreducible k-points) to 18 s (8 bands, 1,688 irreducible k-points) on 4 vCPUs (AMD EPYC), summing to 30 s.", "Together these used 87 vCPU-minutes."]}}